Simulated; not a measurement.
{"subject": "Segregation of F to the Σ11 (113)[1-10] symmetric tilt boundary of Al (fcc)", "series": ["Guests at the Σ11 (113)[1-10] symmetric tilt boundary of Al (fcc), in which the guest changes", "F at the grain boundaries of Al (fcc), in which the boundary changes", "F at the Σ11 (113)[1-10] symmetric tilt boundary of fcc metals, in which the host changes"], "method": "Plane-wave PAW r²SCAN, at a cutoff of 570 eV, with no spin–orbit coupling, zero-point energy or entropy. The periodic cell has 154 sites and one guest for every 0.93 nm² of the boundary, 9.4 Å from its images. Its size is fixed, and its second boundary, whose atoms are held, is 13.4 Å away. The learned potential PET-MAD proposed forms at the boundary from 46 starts. r²SCAN relaxed 6 of those forms, mostly the likeliest to be lowest. The perfect crystal, in a cell of 256 sites, was searched likewise. The starts had the guest both on sites and in holes, and an atom that it replaces goes to the perfect crystal. A guest beside a vacancy wasn't tried, and a large one may lie lower there. Relaxations ran to 0.015 eV/Å, looser than the program's default, on 4 k-points with a Gaussian smearing of 0.25 eV. Each energy is a single point on 24 k-points, at a smearing of 0.15 eV, with a search for lower electronic states, extrapolated to no smearing. In those the program solves a few k-points and interpolates to the rest, which isn't its default, and the search's trials take a coarser mesh. The other cells' meshes are about as dense. The other methods are such single points on r²SCAN's lowest structures, scaled to their own volume of Al: PBEsol (510 eV, lengths × 1.0048) and RPBE (510 eV, lengths × 1.0177). Neighbours are an element's atoms up to 1.25 times as far as its nearest. A segregation energy is a form's energy less that of the guest's lowest form in the perfect crystal, so a negative one means that the boundary binds it. Whether the guest would dissolve or precipitate isn't tested.", "known_errors": "In our tests on 14 cases in metals, twice the area moved the lowest segregation energy by 0.04 eV on average (6% of the mean size, and at most 0.20 eV), and the change in the work of separation by 0.05 eV on average (5% of the mean size, and at most 0.39 eV). Harder searches on other potentials found a form over 0.05 eV lower, in the bulk or at the boundary, in none of 40 random cases, and on the faces in 1 of 40.", "lab_check": "This sort missed its lab check, of segregation energies in metals. Differences between guests' enthalpies in one metal were off by 0.43 eV, or 139% of their measured size. The median of three of our higher-energy boundaries stood for a polycrystal. Ours is the lowest site's energy at 0 K, while a measurement is made hot, and averages over many sites.", "clean_boundary": {"method": "r²SCAN", "crystal": "fcc", "sigma": 11, "disorientation_deg": 50.48, "energy_J_m2": 0.238, "excess_volume_A": 0.19, "work_of_separation_J_m2": 1.95, "roomiest_hole_radius_A": 2.15, "roomiest_hole_radius_in_the_bulk_A": 2.0, "repeat_in_coincidence_cells": 1, "found_by": "A search of 2,033 trials on interatomic potentials, ranked by the learned PET-MAD, varied the grains' slide, the boundary's number of atoms and its repeat, at the crystal's composition. r²SCAN relaxed the lowest candidates, and this is the lowest of those that ended soundly, or the simplest that ties with it."}, "in_the_perfect_crystal": [{"form": "off its site, with one Al site left empty 1.6 Å away", "r²SCAN": {"site_without_the_guest": {"neighbours": "12 Al at a mean 2.82 Å", "Voronoi_volume_A3": 15.9}, "guest_off_that_site_A": 1.56, "guest_to_neighbours_A": {"Al": [1.94, 1.94, 1.94]}, "guest_Voronoi_volume_A3": 15.0, "largest_move_of_the_host_A": 0.16, "guest_Bader_charge_e": -1.08}}, {"form": "interstitial", "r²SCAN": {"nearest_site_of_the_clean_cell_A": 1.73, "guest_to_neighbours_A": {"Al": [2.0, 2.0, 2.0, 2.0]}, "guest_Voronoi_volume_A3": 11.7, "largest_move_of_the_host_A": 0.27, "guest_Bader_charge_e": -1.14, "above_the_lowest_eV": 0.31}}], "at_the_boundary": [{"form": "in place of Al, 0.2 Å from the plane", "such_places_per_nm2": 15.12, "r²SCAN": {"site_without_the_guest": {"neighbours": "11 Al at a mean 2.82 Å", "Voronoi_volume_A3": 16.5}, "guest_off_that_site_A": 1.33, "guest_to_neighbours_A": {"Al": [1.81, 1.86]}, "guest_Voronoi_volume_A3": 16.3, "largest_move_of_the_host_A": 0.14, "guest_Bader_charge_e": -1.03, "segregation_energy_eV": -0.54}}, {"form": "in place of Al, on the plane (the roomiest site)", "such_places_per_nm2": 7.56, "r²SCAN": {"site_without_the_guest": {"neighbours": "12 Al at a mean 2.87 Å", "Voronoi_volume_A3": 17.0}, "guest_off_that_site_A": 1.46, "guest_to_neighbours_A": {"Al": [1.82, 1.83]}, "guest_Voronoi_volume_A3": 16.7, "largest_move_of_the_host_A": 0.13, "guest_Bader_charge_e": -1.04, "segregation_energy_eV": -0.28}}, {"form": "interstitial, on the plane", "such_places_per_nm2": 7.56, "r²SCAN": {"nearest_site_of_the_clean_cell_A": 1.61, "guest_to_neighbours_A": {"Al": [1.87, 1.87, 1.95]}, "guest_Voronoi_volume_A3": 12.9, "largest_move_of_the_host_A": 0.31, "guest_Bader_charge_e": -1.1, "segregation_energy_eV": -0.25}}, {"form": "off its site, 4.5 Å from the plane, with one Al site (the tightest) left empty 1.6 Å away", "such_places_per_nm2": 15.12, "r²SCAN": {"site_without_the_guest": {"neighbours": "12 Al at a mean 2.82 Å", "Voronoi_volume_A3": 15.9}, "guest_off_that_site_A": 1.57, "guest_to_neighbours_A": {"Al": [1.94, 1.95, 1.95]}, "guest_Voronoi_volume_A3": 14.9, "largest_move_of_the_host_A": 0.19, "guest_Bader_charge_e": -1.08, "segregation_energy_eV": 0.04}}, {"form": "off its site, 2.8 Å from the plane, with one Al site left empty 1.5 Å away", "such_places_per_nm2": 15.12, "r²SCAN": {"site_without_the_guest": {"neighbours": "12 Al at a mean 2.83 Å", "Voronoi_volume_A3": 16.1}, "guest_off_that_site_A": 1.52, "guest_to_neighbours_A": {"Al": [1.93, 1.95, 1.95]}, "guest_Voronoi_volume_A3": 15.1, "largest_move_of_the_host_A": 0.16, "guest_Bader_charge_e": -1.08, "segregation_energy_eV": 0.04}}, {"form": "interstitial, 0.8 Å from the plane", "such_places_per_nm2": 15.12, "r²SCAN": {"nearest_site_of_the_clean_cell_A": 1.61, "guest_to_neighbours_A": {"Al": [1.93, 1.93, 1.96]}, "guest_Voronoi_volume_A3": 12.3, "largest_move_of_the_host_A": 0.32, "guest_Bader_charge_e": -1.12, "segregation_energy_eV": 0.2}}], "lowest_form": {"segregation_energy_eV": {"r²SCAN": -0.54, "PBEsol": -0.43, "RPBE": -0.45}, "agreement": "The methods agree on the sign. In r²SCAN, PBEsol and RPBE the boundary binds the guest. They span 0.11 eV, or 20% of the largest."}, "cohesion": {"method": "The cell is parted at the weakest cut that was found for the clean boundary (others may be as weak) by 13 Å of vacuum, with a dipole correction, and relaxed. The change in the work of separation is the guest's energy on the faces less that in its lowest form at the boundary (Rice and Wang's measure), so a positive one strengthens it and a negative one embrittles it. This is ideal brittle parting, with no plasticity, and it matters only as far as the guest gathers there. r²SCAN relaxed 4 of the potential's forms on the faces.", "lab_check": "This sort passed its lab check, of the sign of a guest's effect on cohesion in metals. Most of those measurements are loose, and the size of the change is unchecked.", "with_the_guest_in_its_lowest_form_on_or_just_under_either_face": {"form": "added, 1.2 Å beyond the outermost plane of a face", "r²SCAN": {"guest_to_neighbours_A": {"Al": [1.87, 1.87]}, "largest_move_of_the_host_A": 0.07, "guest_Bader_charge_e": -1.0, "change_in_work_function_eV": -0.03, "segregation_energy_eV": -1.97}, "change_in_work_of_separation_eV_per_guest": {"r²SCAN": -1.43, "PBEsol": -1.48, "RPBE": -1.44}, "at_this_coverage": {"r²SCAN": {"J_m2": -0.25, "percent_of_the_clean_work": -12.7}}, "agreement": "The methods agree on the sign. In r²SCAN, PBEsol and RPBE it lowers the work of separation of the boundary. They span 0.05 eV, or 3% of the largest."}, "with_the_guest_left_where_that_cut_finds_it": {"form": "in the outermost plane of a face, with one Al site left empty 1.7 Å away", "r²SCAN": {"site_without_the_guest": {"neighbours": "7 Al at a mean 2.79 Å"}, "guest_off_that_site_A": 1.71, "guest_to_neighbours_A": {"Al": [1.85, 1.85]}, "largest_move_of_the_host_A": 0.23, "guest_Bader_charge_e": -1.01, "change_in_work_function_eV": -0.01, "segregation_energy_eV": -1.59}, "change_in_work_of_separation_eV_per_guest": {"r²SCAN": -1.05, "PBEsol": -1.06, "RPBE": -1.06}, "at_this_coverage": {"r²SCAN": {"J_m2": -0.18, "percent_of_the_clean_work": -9.3}}, "agreement": "The methods agree on the sign. In r²SCAN, PBEsol and RPBE it lowers the work of this parting, which isn't the easiest. They span 0.01 eV, or 1% of the largest."}}, "structure": {"about": "The lowest form at the boundary, relaxed in r²SCAN, in Å, from the guest outwards. The boundary is normal to z.", "cell": [[9.886, 4.684, 0.0], [0.0, 9.368, 0.0], [0.0, 0.0, 26.878]], "atoms": "F 0.00 0.00 0.00; Al 0.00 -0.91 1.56; Al 0.00 1.85 0.20; Al 1.41 1.39 -2.27; Al -1.44 1.39 -2.27; Al 2.81 -0.77 -1.10; Al -2.84 -0.76 -1.09; Al 1.43 -2.98 0.27; Al -1.44 -2.98 0.27; Al -1.40 1.32 2.71; Al 1.40 1.33 2.70; Al -2.82 -0.82 1.57; Al 2.83 -0.82 1.57; Al -2.84 1.76 0.24; Al 2.84 1.76 0.24; Al 1.38 -1.17 -3.41; Al -1.40 -1.17 -3.41; Al -0.01 -3.24 -2.16; Al 1.40 3.92 -1.10; Al -1.43 3.92 -1.10; Al 0.00 -3.38 2.75; Al -1.41 -1.24 3.96; Al 1.41 -1.23 3.96; Al -1.41 3.90 1.58; Al 1.42 3.90 1.58; Al -0.01 0.95 -4.65; Al 2.80 -3.31 -2.21; Al -2.83 -3.31 -2.21; Al -0.01 3.53 -3.48; Al 4.24 1.37 -2.23; Al -4.27 1.37 -2.23; Al -2.83 -3.35 2.72; Al -4.25 -2.94 0.24; Al -4.22 1.33 2.71; Al 4.23 1.33 2.71; Al 0.00 0.90 5.15; Al 0.00 3.45 3.97; Al 2.82 0.95 -4.67; Al -2.84 0.95 -4.67; Al 4.23 -1.19 -3.48; Al -4.25 -1.19 -3.47; Al 2.81 3.49 -3.47; Al 4.23 3.90 -1.09; Al -4.23 -1.23 3.96; Al -2.82 0.91 5.14; Al 2.82 0.91 5.14; Al 4.24 -1.23 3.96; Al 2.83 3.46 3.96; Al 4.25 3.88 1.58; Al -0.01 -1.60 -5.86; Al 1.40 -3.73 -4.63; Al -1.43 -3.73 -4.63; Al -1.42 -3.78 5.16; Al 1.42 -3.78 5.16; Al 0.00 -1.65 6.38; Al 2.80 -1.60 -5.86; Al -2.83 -1.61 -5.86; Al 1.40 3.08 -5.88; Al -1.42 3.08 -5.88; Al -4.26 -5.46 -1.09; Al -4.23 -5.48 1.58; Al 2.82 -1.64 6.37; Al -2.83 -1.64 6.37; Al 2.84 6.01 2.72; Al -1.42 3.03 6.37; Al 1.41 3.04 6.37; Al 1.40 0.52 -7.07; Al -1.42 0.53 -7.07; Al -4.25 -3.74 -4.65; Al -2.84 -5.87 -3.47; Al -2.82 -5.91 3.96; Al -4.24 -3.77 5.15; Al 4.25 6.42 0.25; Al 1.41 0.49 7.56; Al -1.42 0.49 7.56; Al 4.22 3.07 -5.88; Al -0.01 -4.16 -7.06; Al 4.23 3.04 6.38; Al 4.23 0.52 -7.07; Al -4.25 0.52 -7.07; Al 4.22 5.63 -4.66; Al 1.40 -2.03 -8.29; Al 0.00 -4.19 7.56; Al -1.42 -2.04 -8.29; Al -2.83 -4.16 -7.06; Al 4.23 0.49 7.56; Al -4.24 0.49 7.56; Al -0.01 2.65 -8.29; Al 4.24 5.59 5.15; Al -2.83 -4.19 7.56; Al 1.41 -2.06 8.79; Al -1.42 -2.06 8.79; Al 2.81 2.65 -8.29; Al -2.84 2.65 -8.29; Al -0.01 2.62 8.79; Al 2.81 5.21 -7.06; Al -0.01 0.09 -9.47; Al 4.22 -2.04 -8.29; Al -4.25 -2.04 -8.29; Al 2.82 5.17 7.57; Al 2.81 2.62 8.79; Al -2.83 2.62 8.79; Al -4.25 -6.29 -5.88; Al 2.81 0.09 -9.47; Al -2.84 0.09 -9.47; Al -4.24 -6.33 6.37; Al -0.01 0.08 9.97; Al 4.23 -2.06 8.79; Al -4.25 -2.06 8.79; Al 2.81 0.08 9.97; Al -2.84 0.08 9.97; Al -1.43 -4.59 -9.47; Al 1.40 4.78 -9.47; Al -0.01 -2.47 -10.72; Al 1.40 2.21 -10.72; Al -1.43 2.21 -10.72; Al -1.42 -4.61 9.97; Al 1.40 4.76 9.97; Al 2.81 -2.47 -10.72; Al -4.25 -4.59 -9.47; Al -2.84 -2.47 -10.72; Al 4.22 4.78 -9.47; Al -0.01 -2.48 11.23; Al 1.40 2.21 11.22; Al -1.42 2.20 11.22; Al 4.23 2.21 -10.72; Al -4.25 2.21 -10.72; Al -4.25 -4.61 9.97; Al 4.22 4.76 9.97; Al 2.81 -2.48 11.22; Al -2.84 -2.48 11.23; Al 1.40 -0.34 -11.85; Al -1.43 -0.34 -11.85; Al 4.22 2.21 11.22; Al -4.25 2.20 11.22; Al 1.40 -0.34 12.36; Al -1.43 -0.34 12.36; Al 4.22 -0.34 -11.85; Al -4.25 -0.34 -11.85; Al -0.01 4.34 -11.85; Al 2.81 4.34 -11.85; Al 4.22 -0.34 12.36; Al -4.25 -0.34 12.36; Al -0.01 4.34 12.36; Al -2.84 -5.02 -11.85; Al -0.01 1.81 -13.19; Al 2.81 4.34 12.36; Al 1.40 -2.88 -13.19; Al -1.43 -2.88 -13.19; Al 2.81 1.81 -13.19; Al -2.84 1.81 -13.19; Al -2.84 -5.02 12.36; Al -4.25 -2.88 -13.19; Al 4.22 6.49 -13.19"}, "run_times": ["relaxations with the learned potential PET-MAD, which propose the guest's sites, 4 runs (154 to 256 atoms): 212 to 407 s each on 16 vCPUs (AMD EPYC, Intel Xeon).", "r²SCAN relaxation, 17 runs (154 to 257 atoms): 77 to 691 s each on 8 vCPUs (AMD EPYC, AMD EPYC 9755, Intel Xeon).", "r²SCAN single point, with a search for lower electronic states, in the DFT code, 2 runs (154 to 256 atoms): 211 to 248 s each on 32 vCPUs (AMD EPYC).", "r²SCAN single point, with a search for lower electronic states, in the DFT code, 5 runs (154 to 257 atoms): 24 to 40 s each on one H100.", "PBEsol stresses of the perfect crystal, for its lattice, in the DFT code (1 atoms): 4 s on 16 vCPUs (AMD EPYC).", "PBEsol single point, with a search for lower electronic states, in the DFT code, 7 runs (154 to 256 atoms): 16 to 37 s each on one H100.", "RPBE stresses of the perfect crystal, for its lattice, in the DFT code (1 atoms): 4 s on 16 vCPUs (AMD EPYC).", "RPBE single point, with a search for lower electronic states, in the DFT code, 7 runs (154 to 256 atoms): 17 to 30 s each on one H100.", "r²SCAN single point, with a search for lower electronic states, in the DFT code, 7 runs (154 to 155 atoms): 323 to 934 s each on 16 vCPUs (AMD EPYC, AMD EPYC 9755, Intel Xeon).", "r²SCAN single point, with a search for lower electronic states, in the DFT code, in which at least one calculation stopped for want of memory: 76 s on 16 vCPUs (Intel Xeon)."]}